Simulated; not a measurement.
{"material": "Pm-3m LaAlO₃(110) on Fm-3m AgBr(100)", "family": "junctions of semiconductors and insulators", "design": {"substrate": "AgBr", "film": "LaAlO3 Pm-3m", "fit": 1}, "method": "One abrupt interface between two stoichiometric slabs in vacuum, at 0 K, with the film strained to the substrate. Indices are on the axes of each space group's standard setting. Each crystal was relaxed beforehand in r²SCAN+rVV10 in VASP. The learned potential PET-MAD ranked its faces and endings, and with D3 chose the arrangement, and but for magnetic metals and some other magnets set the film's thinning and inner displacements and each slab's far face, which DFT holds as they are. r²SCAN+rVV10 in our DFT code (PAW, 480 eV, dipole correction) relaxed up to 6 Å on each side of the interface, and the same atoms of each slab alone, for up to three pairs of endings. The values are those of the pair with the highest work of separation less the cost of its two cuts, which is the potential's less what the bare slabs gain in DFT. Band edges are those of the unstrained bulk crystals in HSE06, plus any spin–orbit shift from r²SCAN in VASP, lined up by the atoms' potentials in each slab's middle, and followed to the interface along any field there.", "check_against_measurements": {"summary": "The valence offsets were compared with published measurements on 103 pairs, whatever face was measured, and the conduction offsets on 40, many of them derived from measured gaps. They were 0.91 and 0.93 eV off (root mean square). Half of the valence offsets were within 0.38 eV, but 19 missed by over 1 eV, and the worst by 3.9 eV. Sorted afterwards, those with a face that is said to be made neutral by a partly filled plane, or with a warning of a field, did no better than predicting no change, and those with a gap of over 6 eV were about 1.2 eV off. The work and the dipole are unchecked. About a fifth of the library was added after this comparison: most of its magnets, ordered alloys and semimetals, every crystal of over 24 atoms, and those with Pr, Nd or a noble gas.", "properties": {"valence offset": {"bar": "missed, with a mean error in a change of 0.92 eV, against a bar of 0.35 and 1.76 for predicting no change", "least_change_taken_as_resolved": "0.95 eV"}, "conduction offset": {"bar": "missed, with a mean error in a change of 0.70 eV, against a bar of 0.35 and 1.42 for predicting no change", "least_change_taken_as_resolved": "0.95 eV"}}}, "known_limit": "Our DFT code often warns that a k-mesh, which is shifted off Γ, lacks the crystal's symmetry. For 107 bulk crystals with that warning, the HSE06 gaps were within 0.1 eV of VASP's. Its effect on the slabs is untested.", "warnings": ["Nothing tests how far the two crystals would react in time, or whether this interface could be grown. Other faces, endings or oxygen contents can give very different values."], "caution": "Some of these results are doubtful; see the notes after them.", "substrate": {"formula": "AgBr", "space_group": "Fm-3m", "lattice_lengths_A": [5.74, 5.74, 5.74], "face": "(100)", "cells_in_the_ending": 1, "outer_planes_before_relaxing": "AgBr, AgBr at 2.9 Å", "on_the_relaxed_bare_face": "each element's outermost atom lies at a depth of 0.0 Å for Br and 0.6 Å for Ag", "hse06_gap_eV": 1.94, "r2scan_rvv10_gap_without_spin_orbit_coupling_eV": 1.24, "spin_orbit_coupling_included": true, "bare_ionisation_energy_eV": 6.27, "bare_electron_affinity_eV": 4.33}, "film": {"formula": "LaAlO3", "space_group": "Pm-3m", "lattice_lengths_A": [3.775, 3.775, 3.775], "face": "(110)", "cells_in_the_ending": 1, "outer_planes_before_relaxing": "O, LaAlO at 1.3 Å, O₂ at 2.7 Å (the cut goes through a plane of O₂, and leaves it partly filled, with O)", "on_the_relaxed_bare_face": "each element's outermost atom lies at a depth of 0.0 Å for O, 1.0 Å for La and 1.0 Å for Al", "note": "The lattice lengths are the unstrained crystal's, and the bare levels the strained film's.", "hse06_gap_eV": 4.87, "r2scan_rvv10_gap_without_spin_orbit_coupling_eV": 4.0, "spin_orbit_coupling_included": true, "bare_ionisation_energy_eV": 7.6, "bare_electron_affinity_eV": 2.73}, "fit": "5 cells of LaAlO₃(110) on 6 of AgBr(100), with [1-1-2] along [01-3], in 98.8 Å² and 271 atoms; the film is strained by +2.0% and −3.8% in the plane and +1.1% along its normal", "values": {"valence_offset_eV": -1.69, "conduction_offset_eV": 1.23, "work_of_separation_J_per_m2": 0.63, "shortest_distance_across_A": 2.25, "interface_dipole_eV": -0.37, "alignment": "straddling (type I), with the lower conduction edge in AgBr and the higher valence edge in AgBr"}, "standard_errors": {}, "definitions": {"valence_offset_eV": "The film's valence edge less the substrate's.", "conduction_offset_eV": "The film's conduction edge less the substrate's.", "work_of_separation_J_per_m2": "The energy to part the interface into two relaxed slabs, with the film still strained.", "shortest_distance_across_A": "The shortest distance between an atom of the substrate and one of the film.", "interface_dipole_eV": "How far joining raises the film's levels against the substrate's, from where a common vacuum level puts them."}, "search": ["the learned potential PET-MAD, with D3's dispersion, relaxed 32 placings, and has a work of separation of 0.67 J/m² for this one", "AgBr ends, before relaxing and in one cell of its face, in AgBr, AgBr at 2.9 Å", "LaAlO₃ ends, before relaxing and in one cell of its face, in O, LaAlO at 1.3 Å, O₂ at 2.7 Å (the cut goes through a plane of O₂, and leaves it partly filled, with O)"], "other_endings": [], "bonding": "shortest distance across 2.25 Å (O–Ag, the film's atom first); contacts within 1.17 times their covalent radii and 0.7 Å of both atoms' shortest: O–Ag 4.0 per nm² at 2.25–2.41 Å, La–Br 7.1 per nm² at 3.20–3.68 Å, La–Ag 1.0 per nm² at 3.67 Å", "structure": {"cell_A": [[4.059, 8.117, 0.0], [-8.117, 8.117, 0.0], [0.0, 0.0, 53.76]], "symbols": "Ag Br Ag Br Ag Br Ag Br Ag Br Ag Br Ag Br Ag Br Ag Br Ag Br Ag Br Ag Br Ag Br Ag Br Ag Br Ag Br Ag Br Ag Br Ag Br Ag Br Ag Br Ag Br Ag Br Ag Br Ag Br Ag Br Ag Br Ag Br Ag Br Ag Br Ag Br Ag Br Ag Br Ag Br Ag Br Ag Br Ag Br Ag Br Ag Br Ag Br Ag Br Ag Br Ag Br Ag Br Ag Br Ag Br Ag Br Ag Br O La Al O O O La Al O O O La Al O O O La Al O O O La Al O O O La Al O O O La Al O O O La Al O O O La Al O O O La Al O O O La Al O O O La Al O O O La Al O O O La Al O O O La Al O O O La Al O O O La Al O O O La Al O O O La Al O O O La Al O O O La Al O O O La Al O O O La Al O O O La Al O O O La Al O O O La Al O O O La Al O O O La Al O O O La Al O O O La Al O O O La Al O O O La Al O O O La Al O O O La Al O O O La Al O O", "substrate_atoms": 96, "positions_from_the_learned_potential_A": [[-2.03, 6.1, 6.87], [-4.06, 4.08, 6.57], [-4.05, 4.07, 9.43], [-2.02, 6.1, 9.65], [-2.03, 6.09, 12.46], [-4.06, 4.06, 12.46], [-4.06, 4.06, 15.33], [-2.03, 6.09, 15.33], [-2.03, 6.09, 18.2], [-4.06, 4.06, 18.2], [-4.06, 4.06, 21.07], [-2.03, 6.09, 21.07], [-1.7, 6.15, 24.42], [-3.73, 4.26, 24.15], [0.41, 11.62, 26.73], [-2.52, 6.85, 27.44], [-2.03, 10.16, 6.87], [-4.06, 8.13, 6.57], [-4.05, 8.13, 9.43], [-2.02, 10.16, 9.65], [-2.03, 10.15, 12.46], [-4.06, 8.12, 12.46], [-4.06, 8.12, 15.33], [-2.03, 10.15, 15.33], [-2.03, 10.15, 18.2], [-4.06, 8.12, 18.2], [-4.06, 8.12, 21.07], [-2.03, 10.15, 21.07], [-2.2, 10.54, 23.67], [-4.09, 8.01, 23.99], [-4.37, 8.81, 26.76], [-2.12, 10.39, 26.27], [-6.09, 6.1, 6.87], [-4.06, 12.19, 6.57], [-4.05, 12.19, 9.43], [-6.08, 6.1, 9.65], [-6.09, 6.09, 12.46], [-4.06, 12.18, 12.46], [-4.06, 12.18, 15.33], [-6.09, 6.09, 15.33], [-2.03, 14.21, 18.2], [-4.06, 12.18, 18.2], [-4.06, 12.18, 21.07], [-2.03, 14.21, 21.07], [-1.93, 14.01, 24.1], [-4.25, 12.45, 23.95], [-4.61, 13.78, 27.1], [-1.9, 13.69, 27.29], [-6.09, 10.16, 6.87], [-0.0, 0.02, 6.57], [-8.11, 8.13, 9.43], [-6.08, 10.16, 9.65], [-6.09, 10.15, 12.46], [0.0, 0.0, 12.46], [0.0, 0.0, 15.33], [-6.09, 10.15, 15.33], [-6.09, 10.15, 18.2], [0.0, 0.0, 18.2], [0.0, 0.0, 21.07], [-6.09, 10.15, 21.07], [-5.87, 10.14, 24.27], [-7.9, 8.05, 24.1], [-7.17, 8.17, 26.69], [-6.05, 10.99, 27.01], [2.03, 6.1, 6.87], [-0.0, 4.08, 6.57], [0.01, 4.07, 9.43], [2.04, 6.1, 9.65], [2.03, 6.09, 12.46], [0.0, 4.06, 12.46], [0.0, 4.06, 15.33], [2.03, 6.09, 15.33], [2.03, 6.09, 18.2], [0.0, 4.06, 18.2], [0.0, 4.06, 21.07], [2.03, 6.09, 21.07], [1.9, 6.36, 23.79], [-0.06, 3.78, 23.91], [-0.82, 4.11, 26.69], [0.95, 6.24, 26.28], [-2.03, 2.05, 6.87], [-0.0, 8.13, 6.57], [0.01, 8.13, 9.43], [-2.02, 2.04, 9.65], [-2.03, 2.03, 12.46], [0.0, 8.12, 12.46], [0.0, 8.12, 15.33], [-2.03, 2.03, 15.33], [2.03, 10.15, 18.2], [0.0, 8.12, 18.2], [0.0, 8.12, 21.07], [2.03, 10.15, 21.07], [2.06, 9.96, 24.09], [-0.17, 8.4, 23.76], [-0.22, 8.65, 26.81], [2.44, 9.49, 27.04], [-1.13, 4.9, 47.19], [0.06, 6.6, 46.19], [-0.44, 3.53, 46.15], [1.36, 4.0, 46.39], [0.26, 2.14, 44.9], [-0.92, 4.49, 44.68], [1.29, 4.13, 43.44], [-1.56, 5.78, 43.46], [0.05, 6.62, 43.47], [-0.97, 4.59, 42.07], [0.26, 2.15, 42.13], [-5.62, 9.84, 40.76], [-0.34, 3.34, 40.76], [1.28, 4.16, 40.76], [0.26, 2.13, 39.41], [-0.95, 4.56, 39.41], [1.28, 4.16, 38.07], [-7.24, 9.03, 38.07], [-5.62, 9.84, 38.07], [-0.95, 4.56, 36.72], [0.26, 2.13, 36.72], [-5.62, 9.84, 35.37], [-0.34, 3.34, 35.37], [1.28, 4.16, 35.37], [0.27, 2.15, 34.0], [-0.99, 4.57, 34.06], [1.29, 4.14, 32.72], [-7.24, 9.02, 32.68], [-5.6, 9.81, 32.65], [-0.92, 4.54, 31.45], [0.3, 2.12, 31.26], [-5.61, 9.85, 29.97], [-0.4, 3.46, 30.1], [1.34, 4.06, 29.97], [-1.03, 4.63, 28.88], [-3.56, 9.77, 47.19], [-2.38, 11.47, 46.19], [-2.87, 8.4, 46.15], [-1.08, 8.87, 46.39], [-2.18, 7.01, 44.9], [-3.35, 9.36, 44.68], [-1.14, 9.0, 43.44], [-4.0, 10.65, 43.46], [-2.39, 11.49, 43.47], [-3.4, 9.46, 42.07], [-2.18, 7.02, 42.13], [0.06, 6.59, 40.76], [-2.78, 8.21, 40.76], [-1.16, 9.03, 40.76], [-2.17, 7.0, 39.41], [-3.39, 9.43, 39.41], [-1.16, 9.03, 38.07], [-1.56, 5.78, 38.07], [0.06, 6.59, 38.07], [-3.39, 9.43, 36.72], [-2.17, 7.0, 36.72], [0.06, 6.59, 35.37], [-2.78, 8.21, 35.37], [-1.16, 9.03, 35.37], [-2.2, 7.01, 33.98], [-3.4, 9.46, 34.07], [-1.14, 8.99, 32.7], [-1.56, 5.78, 32.66], [0.05, 6.6, 32.74], [-3.25, 9.39, 31.46], [-2.11, 6.99, 31.17], [0.05, 6.54, 29.8], [-2.83, 8.37, 29.98], [-1.05, 8.9, 29.7], [-3.56, 9.72, 28.95], [2.12, 6.53, 47.19], [3.3, 8.23, 46.19], [-5.31, 13.27, 46.15], [-3.51, 13.74, 46.39], [-4.61, 11.88, 44.9], [2.33, 6.11, 44.68], [-3.58, 13.87, 43.44], [1.68, 7.4, 43.46], [3.3, 8.24, 43.47], [2.28, 6.22, 42.07], [-4.62, 11.89, 42.13], [-2.37, 11.46, 40.76], [-5.21, 13.08, 40.76], [-3.59, 13.9, 40.76], [-4.61, 11.87, 39.41], [2.29, 6.18, 39.41], [-3.59, 13.9, 38.07], [-4.0, 10.65, 38.07], [-2.37, 11.46, 38.07], [2.29, 6.18, 36.72], [-4.61, 11.87, 36.72], [-2.37, 11.46, 35.37], [-5.21, 13.08, 35.37], [-3.59, 13.9, 35.37], [-4.64, 11.88, 33.99], [2.28, 6.23, 34.09], [-3.56, 13.86, 32.7], [-3.97, 10.65, 32.66], [-2.4, 11.53, 32.73], [2.33, 6.11, 31.52], [-4.56, 11.82, 31.23], [-2.35, 11.48, 29.8], [-5.29, 13.22, 30.12], [-3.56, 13.77, 29.93], [2.22, 6.42, 28.98], [-0.31, 11.4, 47.19], [-3.19, 4.98, 46.19], [0.37, 10.03, 46.15], [-1.89, 2.37, 46.39], [1.07, 8.63, 44.9], [-0.11, 10.98, 44.68], [-1.95, 2.51, 43.44], [-0.75, 12.27, 43.46], [-3.2, 4.99, 43.47], [-0.16, 11.09, 42.07], [1.07, 8.64, 42.13], [3.31, 8.21, 40.76], [0.47, 9.84, 40.76], [-1.97, 2.53, 40.76], [1.08, 8.62, 39.41], [-0.14, 11.06, 39.41], [-1.97, 2.53, 38.07], [1.69, 7.4, 38.07], [3.31, 8.21, 38.07], [-0.14, 11.06, 36.72], [1.08, 8.62, 36.72], [3.31, 8.21, 35.37], [0.47, 9.84, 35.37], [-1.97, 2.53, 35.37], [1.06, 8.65, 34.0], [-0.14, 11.09, 34.05], [-1.97, 2.52, 32.71], [1.67, 7.4, 32.69], [3.27, 8.27, 32.67], [-0.19, 10.96, 31.43], [1.02, 8.54, 31.22], [3.28, 8.21, 30.02], [0.4, 9.97, 30.04], [-1.91, 2.4, 30.05], [-0.14, 11.32, 28.88], [-6.81, 8.15, 47.19], [-5.63, 9.85, 46.19], [-6.12, 6.78, 46.15], [-4.32, 7.24, 46.39], [-1.36, 13.5, 44.9], [-6.6, 7.74, 44.68], [-4.39, 7.38, 43.44], [-7.24, 9.03, 43.46], [-5.63, 9.86, 43.47], [-6.65, 7.84, 42.07], [-1.37, 13.51, 42.13], [-3.18, 4.97, 40.76], [-6.03, 6.59, 40.76], [-4.4, 7.4, 40.76], [-1.36, 13.49, 39.41], [-6.63, 7.81, 39.41], [-4.4, 7.4, 38.07], [-0.75, 12.27, 38.07], [-3.18, 4.97, 38.07], [-6.63, 7.81, 36.72], [-1.36, 13.49, 36.72], [-3.18, 4.97, 35.37], [-6.03, 6.59, 35.37], [-4.4, 7.4, 35.37], [-5.4, 5.42, 33.98], [-6.66, 7.83, 34.06], [-4.4, 7.4, 32.65], [-0.76, 12.27, 32.65], [-3.19, 4.98, 32.61], [-6.66, 7.73, 31.44], [-1.34, 13.45, 31.18], [-3.16, 4.99, 29.94], [-6.12, 6.74, 29.99], [-4.4, 7.37, 29.98], [-6.83, 8.12, 28.92]], "relaxed_positions_A": [[-2.03, 6.1, 6.87], [-4.06, 4.08, 6.57], [-4.05, 4.07, 9.43], [-2.02, 6.1, 9.65], [-2.03, 6.09, 12.46], [-4.06, 4.06, 12.46], [-4.06, 4.06, 15.33], [-2.03, 6.09, 15.33], [-2.03, 6.09, 18.2], [-4.06, 4.06, 18.2], [-4.06, 4.06, 21.07], [-2.03, 6.09, 21.07], [-1.72, 6.15, 24.42], [-3.71, 4.25, 24.15], [0.4, 11.64, 26.72], [-2.54, 6.82, 27.39], [-2.03, 10.16, 6.87], [-4.06, 8.13, 6.57], [-4.05, 8.13, 9.43], [-2.02, 10.16, 9.65], [-2.03, 10.15, 12.46], [-4.06, 8.12, 12.46], [-4.06, 8.12, 15.33], [-2.03, 10.15, 15.33], [-2.03, 10.15, 18.2], [-4.06, 8.12, 18.2], [-4.06, 8.12, 21.07], [-2.03, 10.15, 21.07], [-2.18, 10.54, 23.67], [-4.11, 8.01, 23.98], [-4.37, 8.81, 26.75], [-2.14, 10.4, 26.27], [-6.09, 6.1, 6.87], [-4.06, 12.19, 6.57], [-4.05, 12.19, 9.43], [-6.08, 6.1, 9.65], [-6.09, 6.09, 12.46], [-4.06, 12.18, 12.46], [-4.06, 12.18, 15.33], [-6.09, 6.09, 15.33], [-2.03, 14.21, 18.2], [-4.06, 12.18, 18.2], [-4.06, 12.18, 21.07], [-2.03, 14.21, 21.07], [-1.92, 14.01, 24.07], [-4.24, 12.45, 23.94], [-4.63, 13.77, 27.07], [-1.94, 13.73, 27.16], [-6.09, 10.16, 6.87], [-0.0, 0.02, 6.57], [-8.11, 8.13, 9.43], [-6.08, 10.16, 9.65], [-6.09, 10.15, 12.46], [0.0, 0.0, 12.46], [0.0, 0.0, 15.33], [-6.09, 10.15, 15.33], [-6.09, 10.15, 18.2], [0.0, 0.0, 18.2], [0.0, 0.0, 21.07], [-6.09, 10.15, 21.07], [-5.89, 10.14, 24.25], [-7.92, 8.06, 24.06], [-7.17, 8.19, 26.67], [-6.03, 11.01, 27.02], [2.03, 6.1, 6.87], [-0.0, 4.08, 6.57], [0.01, 4.07, 9.43], [2.04, 6.1, 9.65], [2.03, 6.09, 12.46], [0.0, 4.06, 12.46], [0.0, 4.06, 15.33], [2.03, 6.09, 15.33], [2.03, 6.09, 18.2], [0.0, 4.06, 18.2], [0.0, 4.06, 21.07], [2.03, 6.09, 21.07], [1.91, 6.33, 23.8], [-0.04, 3.79, 23.91], [-0.81, 4.12, 26.67], [0.93, 6.27, 26.31], [-2.03, 2.05, 6.87], [-0.0, 8.13, 6.57], [0.01, 8.13, 9.43], [-2.02, 2.04, 9.65], [-2.03, 2.03, 12.46], [0.0, 8.12, 12.46], [0.0, 8.12, 15.33], [-2.03, 2.03, 15.33], [2.03, 10.15, 18.2], [0.0, 8.12, 18.2], [0.0, 8.12, 21.07], [2.03, 10.15, 21.07], [2.08, 9.95, 24.05], [-0.17, 8.38, 23.76], [-0.23, 8.68, 26.79], [2.45, 9.51, 27.02], [-1.12, 4.9, 47.21], [0.06, 6.6, 46.21], [-0.43, 3.53, 46.17], [1.36, 3.99, 46.41], [0.26, 2.13, 44.92], [-0.91, 4.48, 44.7], [1.3, 4.12, 43.46], [-1.56, 5.78, 43.49], [0.05, 6.61, 43.49], [-0.96, 4.59, 42.09], [0.26, 2.14, 42.16], [-5.62, 9.83, 40.79], [-0.34, 3.34, 40.79], [1.28, 4.15, 40.79], [0.27, 2.12, 39.44], [-0.95, 4.56, 39.44], [1.28, 4.15, 38.09], [-7.24, 9.02, 38.09], [-5.62, 9.83, 38.09], [-0.95, 4.56, 36.74], [0.27, 2.12, 36.74], [-5.62, 9.83, 35.39], [-0.34, 3.34, 35.39], [1.28, 4.15, 35.39], [0.28, 2.15, 34.01], [-0.99, 4.57, 34.07], [1.29, 4.14, 32.72], [-7.24, 9.02, 32.69], [-5.59, 9.81, 32.65], [-0.91, 4.53, 31.45], [0.3, 2.12, 31.26], [-5.62, 9.85, 29.98], [-0.4, 3.46, 30.1], [1.34, 4.06, 29.97], [-1.03, 4.64, 28.89], [-3.56, 9.77, 47.21], [-2.38, 11.47, 46.21], [-2.87, 8.4, 46.17], [-1.07, 8.86, 46.41], [-2.17, 7.0, 44.92], [-3.35, 9.35, 44.7], [-1.14, 8.99, 43.46], [-3.99, 10.65, 43.49], [-2.38, 11.48, 43.49], [-3.4, 9.46, 42.09], [-2.18, 7.01, 42.16], [0.07, 6.59, 40.79], [-2.78, 8.21, 40.79], [-1.15, 9.02, 40.79], [-2.17, 6.99, 39.44], [-3.38, 9.43, 39.44], [-1.15, 9.02, 38.09], [-1.56, 5.77, 38.09], [0.07, 6.59, 38.09], [-3.38, 9.43, 36.74], [-2.17, 6.99, 36.74], [0.07, 6.59, 35.39], [-2.78, 8.21, 35.39], [-1.15, 9.02, 35.39], [-2.2, 7.01, 33.99], [-3.4, 9.46, 34.08], [-1.14, 8.98, 32.71], [-1.55, 5.78, 32.67], [0.06, 6.59, 32.75], [-3.24, 9.38, 31.46], [-2.09, 7.0, 31.17], [0.05, 6.54, 29.77], [-2.83, 8.38, 29.98], [-1.05, 8.89, 29.67], [-3.56, 9.71, 28.95], [2.12, 6.52, 47.21], [3.31, 8.22, 46.21], [-5.31, 13.27, 46.17], [-3.51, 13.73, 46.41], [-4.61, 11.87, 44.92], [2.33, 6.11, 44.7], [-3.57, 13.86, 43.46], [1.69, 7.4, 43.49], [3.3, 8.23, 43.49], [2.28, 6.21, 42.09], [-4.61, 11.88, 42.16], [-2.37, 11.46, 40.79], [-5.21, 13.08, 40.79], [-3.59, 13.89, 40.79], [-4.6, 11.86, 39.44], [2.3, 6.18, 39.44], [-3.59, 13.89, 38.09], [-3.99, 10.64, 38.09], [-2.37, 11.46, 38.09], [2.3, 6.18, 36.74], [-4.6, 11.86, 36.74], [-2.37, 11.46, 35.39], [-5.21, 13.08, 35.39], [-3.59, 13.89, 35.39], [-4.65, 11.88, 34.0], [2.29, 6.23, 34.1], [-3.55, 13.84, 32.71], [-3.97, 10.64, 32.67], [-2.4, 11.53, 32.75], [2.36, 6.11, 31.52], [-4.55, 11.82, 31.22], [-2.36, 11.49, 29.78], [-5.28, 13.23, 30.11], [-3.54, 13.75, 29.89], [2.23, 6.43, 28.98], [-0.31, 11.39, 47.21], [-3.19, 4.97, 46.21], [0.38, 10.02, 46.17], [-1.88, 2.37, 46.41], [1.07, 8.63, 44.92], [-0.1, 10.98, 44.7], [-1.95, 2.5, 43.46], [-0.75, 12.27, 43.49], [-3.19, 4.99, 43.49], [-0.15, 11.08, 42.09], [1.07, 8.63, 42.16], [3.31, 8.21, 40.79], [0.47, 9.83, 40.79], [-1.96, 2.53, 40.79], [1.08, 8.61, 39.44], [-0.14, 11.05, 39.44], [-1.96, 2.53, 38.09], [1.69, 7.4, 38.09], [3.31, 8.21, 38.09], [-0.14, 11.05, 36.74], [1.08, 8.61, 36.74], [3.31, 8.21, 35.39], [0.47, 9.83, 35.39], [-1.96, 2.53, 35.39], [1.06, 8.65, 34.01], [-0.13, 11.09, 34.07], [-1.97, 2.51, 32.72], [1.67, 7.39, 32.7], [3.26, 8.29, 32.67], [-0.19, 10.95, 31.44], [1.01, 8.52, 31.21], [3.28, 8.22, 30.02], [0.39, 9.97, 30.04], [-1.91, 2.38, 30.05], [-0.14, 11.33, 28.89], [-6.8, 8.14, 47.21], [-5.62, 9.84, 46.21], [-6.12, 6.78, 46.17], [-4.32, 7.24, 46.41], [-1.36, 13.5, 44.92], [-6.6, 7.73, 44.7], [-4.39, 7.37, 43.46], [-7.24, 9.02, 43.49], [-5.63, 9.86, 43.49], [-6.65, 7.83, 42.09], [-1.36, 13.5, 42.16], [-3.18, 4.96, 40.79], [-6.02, 6.59, 40.79], [-4.4, 7.4, 40.79], [-1.35, 13.48, 39.44], [-6.63, 7.8, 39.44], [-4.4, 7.4, 38.09], [-0.75, 12.27, 38.09], [-3.18, 4.96, 38.09], [-6.63, 7.8, 36.74], [-1.35, 13.48, 36.74], [-3.18, 4.96, 35.39], [-6.02, 6.59, 35.39], [-4.4, 7.4, 35.39], [-5.4, 5.42, 33.99], [-6.66, 7.83, 34.07], [-4.39, 7.39, 32.67], [-0.76, 12.26, 32.66], [-3.2, 4.99, 32.6], [-6.66, 7.72, 31.45], [-1.35, 13.44, 31.18], [-3.17, 5.01, 29.95], [-6.13, 6.75, 29.99], [-4.39, 7.35, 29.98], [-6.83, 8.12, 28.92]], "largest_force_eV_per_A": 0.054}, "notes_on_the_results": {"warnings": ["LaAlO₃'s bare levels, and so the dipole, are those of its partly filled plane, and may be far from a real surface's. So may the line-up, where the crystals hardly bond.", "The joined cell has rearranged, moving an atom of Ag in AgBr by 1.7 Å, and another search could end elsewhere."]}, "run_times": ["structure search with the learned potential PET-MAD and D3 (271 atoms): 1,333 s on 16 vCPUs (AMD EPYC).", "r²SCAN+rVV10 potentials and edges of a bulk crystal in our DFT code, 2 runs (2 to 5 atoms): 4 to 5 s each on 16 vCPUs (AMD EPYC).", "HSE06 band edges of a bulk crystal in our DFT code, 2 runs (2 to 5 atoms): 5 s each on 16 vCPUs (AMD EPYC).", "r²SCAN+rVV10 relaxation of a slab in our DFT code, 3 runs (96 to 271 atoms): 138 to 1,432 s each on 16 vCPUs (Intel Xeon).", "r²SCAN+rVV10 single point of a slab in our DFT code, 3 runs (96 to 271 atoms): 143 to 860 s each on 16 vCPUs (Intel Xeon)."]}